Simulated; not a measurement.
{"property": "local vibrational modes of a defect", "host": "litharge-type SnO", "formula": "SnO", "defect": "F on a site of O paired with an interstitial H", "symbol": "F_O–H_i", "charge": "+2", "space_group_of_the_host": "P4/nmm", "series": ["Local modes of an interstitial H paired with another defect, in litharge-type SnO", "Local modes of F_O–H_i in litharge-type SnO, by charge", "Local modes of F_O–H_i(+2) across hosts"], "method": "Every value is calculated by DFT, and not measured, in the plane-wave PAW program VASP 6.6.1, and is in the meta-GGA r²SCAN unless it's under another method's name. The cell has 120 sites, on the lattice of r²SCAN in our DFT code, with one mean-value k-point, a cutoff of 500 eV and the PAW files F_GW_new, H_GW, O_GW_new and Sn_d. Its charge has a uniform background, and its forces no correction for that. Each run began with a rough one in PBEsol, from neutral atoms, whose mismatch in charge can set off a BRMIX warning there. The form and spin that it starts from were the lowest at this charge in HSE06, in a search of many sites, shapes and spins in our DFT code, on an earlier build, in which this charge is stable for some Fermi levels. That leaves out states whose carrier spreads into the host's bands. Such a search misses a lower form in about 4% of cases. r²SCAN relaxed that start, and moved each light atom (H#2 and F#1) by ±0.02 Å along three axes. The other force constants began as the perfect supercell's in r²SCAN, with guessed springs for new bonds. Those that a local mode needs were then calculated, by further moves along it, until at least 95% of it lay along calculated moves. That analysis is by our own code. To compare methods, r²SCAN, the screened hybrid HSE06 and the GGAs PBEsol and RPBE were each set to relax the defect in a cell of 72 sites with one k-point, and to move it there along the highest of those modes, up to three (only the highest of a degenerate set), allowing for a small change in their shape. All keep that one lattice. Each method's own would change its values. A stretch's anharmonic levels solve Schrödinger's equation on r²SCAN's curve along that mode alone. That leaves out its coupling to bends, rotation and the neighbours' own motion, which matters most for H between two atoms or in a strong hydrogen bond. There is no dispersion term, spin–orbit coupling, temperature or zero-point expansion of the lattice.", "lab_check": "For modes of H, r²SCAN passed a check against 43 measured lines, mostly stretches, in Si, Ge, III–V and II–VI compounds and oxides. Taking the anharmonic fundamental where one is given, it was 3.3% off on average and 12% at worst, and its changes between defects in one host were 15% off, with the right sign in all 61 that were over 3%. Ten of those stretches have only a harmonic value, which was 5% too high on average. With the same anharmonic shifts, HSE06 was about 4% off (mostly too high), PBEsol 6% (mostly too low) and RPBE 3%. For modes of heavier atoms, r²SCAN passed a check against 45 measured lines in semiconductors, with none in an oxide. It found no mode for one. Its harmonic values of the rest were 2.0% off on average and 9% at worst, and its changes between defects in one host were 8% off, with the right sign in 269 of the 270 that were over 3%. HSE06 was about 2% off, and PBEsol and RPBE 3 to 4% too low. Over both H and heavier atoms, 45 isotope shifts were 4.6% off. Most of the measured lines were read in abstracts, reviews and tables, and no mode in a gap of the host's bands was among them.", "known_error": "Most defects' modes in such crystals differ by under 3% between this cell and a smaller one. But among those for which the smaller was given up, as here, they differed by up to 15%, and no cell larger than this one was tried. Harder PAW files at 950 eV changed 115 defects' modes by 0.5% on average and 7% at most. Moving every atom changed three defects' by at most 0.2%. A mode near a band's edge can count as local in one cell and not in another, and one can be missed if it's weakly localised, above all in a gap, or if it lies mostly on a displaced neighbour. Under 1,000 cm⁻¹ HSE06's values, which come from its forces, are now and then rough. ", "definitions": "A local mode here lies outside the perfect crystal's phonon bands (over 1% above their top, or in a gap and 2.5% clear of them), and has at least 30% of its kinetic energy on the light atoms and their neighbours. The defect's other atoms may have modes of their own, which are given apart, and only where they were calculated and lie over 2% above the bands. The point group is that of the atoms within about 3 Å of the defect, to 0.05 Å. Modes that it makes degenerate are given as one, at their mean, since the cell's shape and its k-points can split them, and can lower the point group too. Wavenumbers are harmonic unless they're called anharmonic, and are for each element's commonest isotope. Whether a mode shows in infrared absorption or Raman scattering isn't calculated. A light atom's force constants and own wavenumbers are with every other atom held, along its three principal axes, and aren't lines of a spectrum. Its quartiles are those of the wavenumbers among which its kinetic energy along that axis is shared once all atoms move. Inside the host's bands these are rough, since they rest mostly on the perfect crystal's force constants, and are no sharp lines. A small v is a vacancy.", "notes": ["The perfect host's force constants were calculated with the PAW file Sn_d_GW in place of Sn_d.", "In the search this charge was not stable in r²SCAN, so it may not occur in equilibrium.", "A smaller cell, of 72 sites, was tried first and given up. A light atom's bond came out 2.4% off the search's."], "structure_in_r²SCAN": {"shape": "One F lies on a 4-fold site of O, with 4 Sn at 2.27 to 2.46 Å, 4 O at 2.51 to 2.73 Å and 1 H at 2.61 Å. One H lies between the sites, with 1 O at 0.98 Å. Those two atoms are 2.61 Å apart. Of the host's other atoms, these have drawn apart: Sn–O from 2.22 to 3.12 Å.", "point_group": "C1", "atoms_Å": {"F#1": "0.000 0.000 0.000", "H#2": "-0.643 2.002 1.544", "O#3": "-1.296 1.987 0.808", "Sn#4": "0.077 -2.003 -1.059", "Sn#5": "2.022 0.101 1.347", "Sn#6": "-1.964 -0.143 1.472", "Sn#7": "0.067 2.256 -0.976", "O#8": "1.884 -1.757 0.178", "O#9": "-1.811 -1.880 0.159", "O#10": "1.834 2.009 0.164"}, "largest_force_left_eV/Å": 0.009}, "electrons_in_r²SCAN": {"net_spin_μB": 0, "least_gap_within_one_spin_at_the_k_point_eV": 0.84, "energies_of_other_net_spins_above_it_unrelaxed_with_72_sites_and_one_k_point_eV": {"2 μB": 0.89}}, "top_of_the_host's_phonon_bands_in_r²SCAN": "535 cm⁻¹, from the force constants of a perfect cell of 120 sites. Those lack the long-range field of the longest longitudinal optical waves, which may lie higher, or in a gap. Without that field a gap among the optical bands can also close, and a mode in it then isn't listed.", "local_modes": [{"r²SCAN_wavenumber_cm⁻¹": 3343, "degeneracy": 1, "lies": "525% above the host's phonon bands", "motion": "It mainly stretches O#3–H#2.", "shares_of_its_kinetic_energy": {"H#2": 0.94, "O#3": 0.06}, "moves_for_a_longest_of_1": {"H#2": "0.68 0.01 0.74", "O#3": "-0.04 0.00 -0.05"}, "changes_of_bonds_with_those_moves": {"H#2–O#3": 1.06, "F#1–H#2": 0.28}, "direction_of_H#2's_move": "43° from the c axis", "isotopes_in_r²SCAN": [{"change": "D in place of H at H#2", "wavenumber_cm⁻¹": 2435, "shift_cm⁻¹": -908.3, "ratio_of_H's_to_D's": 1.373}, {"change": "¹⁸O in place of ¹⁶O at O#3", "wavenumber_cm⁻¹": 3332, "shift_cm⁻¹": -11.1}], "anharmonic_in_r²SCAN": {"fundamental_cm⁻¹": 3073, "change_from_the_harmonic_%": -8.1, "first_overtone_cm⁻¹": 5843, "fundamental_with_D_cm⁻¹": 2294, "ratio_of_H's_to_D's": 1.339, "change_in_O#3–H#2_in_Å_and_energy_in_eV": ["-0.262 2.911", "-0.131 0.482", "0.000 0.000", "0.131 0.238", "0.262 0.679", "0.394 1.091", "0.525 1.389"], "notes": ["Of the terms that are left out, the neighbours' giving way to its mean pull would by itself lower it by roughly 2%."]}, "by_method_with_72_sites_and_one_k_point_cm⁻¹": {"r²SCAN": 3319, "HSE06": 3440, "PBEsol": 3163, "RPBE": 3268}, "methods'_range_as_%_of_their_mean": 8.4}, {"r²SCAN_wavenumber_cm⁻¹": 994, "degeneracy": 1, "lies": "86% above the host's phonon bands", "motion": "H#2 moves across its bond to O#3: a bend, or wag.", "shares_of_its_kinetic_energy": {"H#2": 0.98}, "moves_for_a_longest_of_1": {"H#2": "0.15 0.98 -0.16"}, "changes_of_bonds_with_those_moves": {"F#1–H#2": 0.62}, "direction_of_H#2's_move": "81° from the c axis", "isotopes_in_r²SCAN": [{"change": "D in place of H at H#2", "wavenumber_cm⁻¹": 711, "shift_cm⁻¹": -282.9, "ratio_of_H's_to_D's": 1.398}], "by_method_with_72_sites_and_one_k_point_cm⁻¹": {"r²SCAN": 1014, "HSE06": 1019, "PBEsol": 967, "RPBE": 975}, "methods'_range_as_%_of_their_mean": 5.2}, {"r²SCAN_wavenumber_cm⁻¹": 804, "degeneracy": 1, "lies": "50% above the host's phonon bands", "motion": "H#2 moves across its bond to O#3: a bend, or wag.", "shares_of_its_kinetic_energy": {"H#2": 0.95, "O#3": 0.04}, "moves_for_a_longest_of_1": {"H#2": "-0.72 0.22 0.66"}, "changes_of_bonds_with_those_moves": {"F#1–H#2": 0.73}, "direction_of_H#2's_move": "49° from the c axis", "isotopes_in_r²SCAN": [{"change": "D in place of H at H#2", "wavenumber_cm⁻¹": 589, "shift_cm⁻¹": -214.8, "ratio_of_H's_to_D's": 1.365}, {"change": "¹⁸O in place of ¹⁶O at O#3", "wavenumber_cm⁻¹": 802, "shift_cm⁻¹": -1.6}], "by_method_with_72_sites_and_one_k_point_cm⁻¹": {"r²SCAN": 816, "HSE06": 826, "PBEsol": 790, "RPBE": 769}, "methods'_range_as_%_of_their_mean": 7.2}], "light_atoms_in_r²SCAN": [{"atom": "H#2", "neighbours_Å": {"O#3": 0.984}, "principal_axes": [{"axis": "-0.68 -0.01 -0.74", "force_constant_eV/Å²": 39.0, "own_wavenumber_cm⁻¹": 3242, "quartiles_cm⁻¹": [3340, 3340, 3340]}, {"axis": "-0.14 -0.98 0.15", "force_constant_eV/Å²": 3.6, "own_wavenumber_cm⁻¹": 986, "quartiles_cm⁻¹": [990, 990, 990]}, {"axis": "-0.72 0.20 0.66", "force_constant_eV/Å²": 2.29, "own_wavenumber_cm⁻¹": 786, "quartiles_cm⁻¹": [800, 800, 800]}], "harmonic_zero_point_energy_saved_by_D_meV": 89}, {"atom": "F#1", "neighbours_Å": {"Sn#4": 2.267, "Sn#5": 2.432, "Sn#6": 2.458, "Sn#7": 2.459, "O#3": 2.506, "O#8": 2.582, "H#2": 2.609, "O#9": 2.615, "O#10": 2.725}, "principal_axes": [{"axis": "-0.22 0.95 0.24", "force_constant_eV/Å²": 7.46, "own_wavenumber_cm⁻¹": 327, "quartiles_cm⁻¹": [200, 330, 400]}, {"axis": "0.98 0.21 0.06", "force_constant_eV/Å²": 3.51, "own_wavenumber_cm⁻¹": 224, "quartiles_cm⁻¹": [140, 160, 270]}, {"axis": "0.00 -0.24 0.97", "force_constant_eV/Å²": 1.58, "own_wavenumber_cm⁻¹": 150, "quartiles_cm⁻¹": [100, 130, 150]}]}], "bonds_by_method_with_72_sites_and_one_k_point_Å": {"H#2–O#3": {"r²SCAN": 0.986, "HSE06": 0.98, "PBEsol": 1.002, "RPBE": 0.991}, "F#1–Sn#4": {"r²SCAN": 2.267, "HSE06": 2.254, "PBEsol": 2.276, "RPBE": 2.288}}, "host_crystal": {"primitive_cell_Å": ["3.8079 0.0000 0.0000", "0.0000 3.8079 0.0000", "0.0000 0.0000 4.9387"], "supercell_matrices": {"120 sites": [[-1, -2, 2], [2, 1, 2], [-2, 3, 0]], "72 sites": [[-1, 1, -2], [3, 0, 0], [-1, -3, 0]]}}, "run_times": ["r²SCAN relaxation, force constants and local modes, in VASP, in the small cell (73 atoms): 6,824 s on 16 vCPUs (Intel Xeon).", "r²SCAN relaxation, force constants and local modes, in VASP, in the main cell (121 atoms): 6,496 s on 32 vCPUs (AMD EPYC).", "r²SCAN relaxation and displacements, in VASP, in the small cell (73 atoms): 2,730 s on 16 vCPUs (AMD EPYC).", "HSE06 relaxation and displacements, in VASP, in the small cell (73 atoms): 4,711 s on 32 vCPUs (AMD EPYC).", "PBEsol relaxation and displacements, in VASP, in the small cell (73 atoms): 972 s on 16 vCPUs (AMD EPYC).", "RPBE relaxation and displacements, in VASP, in the small cell (73 atoms): 1,182 s on 16 vCPUs (Intel Xeon).", "r²SCAN single point at another spin, in VASP, in the small cell (73 atoms): 308 s on 16 vCPUs (AMD EPYC)."]}